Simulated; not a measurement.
{"series": "Ordered monolayers: R–SO₃H → RSO₃* + H*; bare monoclinic ZrO₂(-111); 2.25 molecules per nm²", "what_changes": "the tail", "about": "These values are gathered from the members' own records, and the series may have further members that aren't given here. A pair of members is compared in the methods that have both. The methods disagree on it if two put it in opposite orders, each by more than any stated margin, and it's otherwise too close to tell if one is within that margin. Signs are counted likewise. A percentage is null where the mean size is within the margin. Agreement between methods doesn't show that they're right.", "quantities": [{"quantity": "the energy of the equation, per molecule, in eV", "methods_and_checks": ["Plane-wave PAW DFT in VASP 6.6.1, at 0 K with no vibrations. rev-vdW-DF2 relaxed the structures, and r²SCAN+rVV10, optB88-vdW and BEEF-vdW are single points on those. These calculations missed our marks against measured monolayers, as their changes of work function are off by 69 to 87%, mostly too negative, and their energies are unchecked. A second, harder search of 55 random layers found a packing over 0.1 eV lower for 3 of them, by up to 0.3 eV (16%). It moved their changes of work function, which depend strongly on the packing, by about 0.14 eV (12%) on average, and by up to 1.6 eV."], "members": [{"member": "R = butyl", "rev-vdW-DF2": -3.23, "r²SCAN+rVV10": -3.55, "optB88-vdW": -3.5, "BEEF-vdW": -2.74}, {"member": "R = phenyl", "rev-vdW-DF2": -3.3, "r²SCAN+rVV10": -3.66, "optB88-vdW": -3.59, "BEEF-vdW": -2.75}, {"member": "R = octyl", "rev-vdW-DF2": -3.52, "r²SCAN+rVV10": -3.84, "optB88-vdW": -3.92, "BEEF-vdW": -3.01}, {"member": "R = 1H,1H,2H,2H-perfluorodecyl", "rev-vdW-DF2": -3.56, "r²SCAN+rVV10": -4.04, "optB88-vdW": -4.17, "BEEF-vdW": -3.29}, {"member": "R = dodecyl", "rev-vdW-DF2": -3.86, "r²SCAN+rVV10": -4.19, "optB88-vdW": -4.39, "BEEF-vdW": -3.29}, {"member": "R = octadecyl", "rev-vdW-DF2": -4.39, "r²SCAN+rVV10": -4.72, "optB88-vdW": -5.14, "BEEF-vdW": -3.68}], "agreement": {"margin": 0.1, "all methods": {"on_each_member's_sign": {"agree": 6, "disagree": 0}, "on_each_pair's_order": {"agree": 12, "disagree": 0, "too_close_to_tell": 3}}, "r²SCAN+rVV10 against rev-vdW-DF2": {"on_each_member's_sign": {"agree": 6, "disagree": 0}, "on_each_pair's_order": {"agree": 13, "disagree": 0, "too_close_to_tell": 2}, "mean_difference": -0.357, "mean_absolute_difference_as_percent_of_the_mean_size": 9.8, "mean_absolute_difference_in_changes_between_members_as_percent_of_their_mean_size": 12.2}, "optB88-vdW against rev-vdW-DF2": {"on_each_member's_sign": {"agree": 6, "disagree": 0}, "on_each_pair's_order": {"agree": 13, "disagree": 0, "too_close_to_tell": 2}, "mean_difference": -0.475, "mean_absolute_difference_as_percent_of_the_mean_size": 13.0, "mean_absolute_difference_in_changes_between_members_as_percent_of_their_mean_size": 46.4}, "BEEF-vdW against rev-vdW-DF2": {"on_each_member's_sign": {"agree": 6, "disagree": 0}, "on_each_pair's_order": {"agree": 12, "disagree": 0, "too_close_to_tell": 3}, "mean_difference": 0.517, "mean_absolute_difference_as_percent_of_the_mean_size": 14.2, "mean_absolute_difference_in_changes_between_members_as_percent_of_their_mean_size": 33.0}}}, {"quantity": "the change of work function, in eV", "methods_and_checks": ["Plane-wave PAW DFT in VASP 6.6.1, at 0 K with no vibrations. rev-vdW-DF2 relaxed the structures, and r²SCAN+rVV10, optB88-vdW and BEEF-vdW are single points on those. These calculations missed our marks against measured monolayers, as their changes of work function are off by 69 to 87%, mostly too negative, and their energies are unchecked. A second, harder search of 55 random layers found a packing over 0.1 eV lower for 3 of them, by up to 0.3 eV (16%). It moved their changes of work function, which depend strongly on the packing, by about 0.14 eV (12%) on average, and by up to 1.6 eV."], "members": [{"member": "R = butyl", "rev-vdW-DF2": -1.11, "r²SCAN+rVV10": -1.08, "optB88-vdW": -1.11, "BEEF-vdW": -1.01}, {"member": "R = phenyl", "rev-vdW-DF2": -0.14, "r²SCAN+rVV10": -0.09, "optB88-vdW": -0.13, "BEEF-vdW": -0.06}, {"member": "R = octyl", "rev-vdW-DF2": -1.12, "r²SCAN+rVV10": -1.09, "optB88-vdW": -1.12, "BEEF-vdW": -1.03}, {"member": "R = 1H,1H,2H,2H-perfluorodecyl", "rev-vdW-DF2": -0.09, "r²SCAN+rVV10": -0.05, "optB88-vdW": -0.08, "BEEF-vdW": 0.01}, {"member": "R = dodecyl", "rev-vdW-DF2": -1.08, "r²SCAN+rVV10": -1.06, "optB88-vdW": -1.08, "BEEF-vdW": -0.99}, {"member": "R = octadecyl", "rev-vdW-DF2": -1.05, "r²SCAN+rVV10": -1.03, "optB88-vdW": -1.05, "BEEF-vdW": -0.97}], "agreement": {"margin": 0.3, "all methods": {"on_each_member's_sign": {"agree": 4, "disagree": 0, "too_close_to_tell": 2}, "on_each_pair's_order": {"agree": 8, "disagree": 0, "too_close_to_tell": 7}}, "r²SCAN+rVV10 against rev-vdW-DF2": {"on_each_member's_sign": {"agree": 4, "disagree": 0, "too_close_to_tell": 2}, "on_each_pair's_order": {"agree": 8, "disagree": 0, "too_close_to_tell": 7}, "mean_difference": 0.0317, "mean_absolute_difference_as_percent_of_the_mean_size": 4.1, "mean_absolute_difference_in_changes_between_members_as_percent_of_their_mean_size": 2.6}, "optB88-vdW against rev-vdW-DF2": {"on_each_member's_sign": {"agree": 4, "disagree": 0, "too_close_to_tell": 2}, "on_each_pair's_order": {"agree": 8, "disagree": 0, "too_close_to_tell": 7}, "mean_difference": 0.00333, "mean_absolute_difference_as_percent_of_the_mean_size": 0.4, "mean_absolute_difference_in_changes_between_members_as_percent_of_their_mean_size": 1.0}, "BEEF-vdW against rev-vdW-DF2": {"on_each_member's_sign": {"agree": 4, "disagree": 0, "too_close_to_tell": 2}, "on_each_pair's_order": {"agree": 8, "disagree": 0, "too_close_to_tell": 7}, "mean_difference": 0.09, "mean_absolute_difference_as_percent_of_the_mean_size": 11.8, "mean_absolute_difference_in_changes_between_members_as_percent_of_their_mean_size": 2.0}}}]}